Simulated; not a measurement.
{"material": "amorphous Si₉₁Ti₉ oxynitride with 18% N", "family": "silicate, aluminate and oxynitride glasses", "design": {"Al": 0, "Mg": 0, "Sr": 0, "La": 0, "Y": 0, "Sc": 0, "Ta": 0, "Ti": 9, "nitrogen": 18}, "nominal_atomic_percent": {"Si": 32.1, "Ti": 3.17, "O": 53.07, "N": 11.65}, "method": "One small cell of this glass, which a learned potential quenched from the melt. r²SCAN in the DFT code relaxed the atoms without spin, in a cell whose volume the potential had set, and HSE06 was run on the result. A gap lies between a cell's highest filled and lowest empty levels at Γ, so tail and defect states count. The formation energy is from the elements' crystals and O₂ and N₂ molecules, with no correction. The quench is many orders of magnitude faster than any real melt's, and the glass has no hydrogen or pores, so a deposited film may be denser or lighter. This composition may crystallise, unmix or lose nitrogen when it is really melted.", "check_against_measurements": "None of these values has been checked against measurements.", "atoms_in_the_cell": {"N": 10, "O": 43, "Si": 27, "Ti": 2}, "shows_crystalline_order": false, "formation_energy_ev_per_atom": -2.484, "r2scan_gap_ev": 1.062, "hse06_gap_ev": 2.161, "relaxation": {"converged": true, "steps": 8, "energy_change_ev": -0.134, "largest_force_left_ev_per_angstrom": 0.052}, "structure_from_the_learned_potential": {"cubic_cell_side_angstrom": 10.501, "positions_angstrom": {"N": [[5.667, 3.067, 5.189], [9.189, 6.025, 7.432], [5.629, 3.196, 2.302], [6.198, 5.952, 1.316], [3.402, 7.776, 8.701], [10.184, 8.648, 3.152], [8.168, 10.184, 3.737], [3.911, 4.899, 6.345], [6.851, 5.408, 6.044], [1.206, 0.604, 2.356]], "O": [[7.26, 1.474, 0.838], [3.256, 9.868, 10.372], [1.226, 5.479, 6.165], [9.485, 6.183, 4.694], [1.712, 3.095, 6.92], [1.49, 6.92, 4.18], [1.006, 2.132, 4.604], [5.259, 10.005, 8.818], [2.385, 9.15, 3.518], [9.981, 7.188, 9.964], [1.986, 6.357, 0.132], [10.214, 1.263, 6.787], [7.507, 0.783, 6.159], [3.472, 2.052, 3.665], [3.294, 1.201, 8.497], [1.524, 9.82, 8.383], [9.76, 2.143, 0.764], [5.932, 9.373, 5.223], [1.187, 8.602, 1.07], [5.44, 8.158, 0.1], [7.007, 7.318, 4.282], [1.357, 1.294, 10.203], [4.887, 1.667, 10.496], [5.735, 1.941, 7.976], [9.152, 10.153, 1.095], [4.419, 5.528, 9.883], [5.815, 0.918, 3.827], [4.141, 7.529, 4.741], [5.342, 8.349, 2.664], [5.167, 5.291, 3.873], [7.74, 8.197, 1.706], [8.676, 0.766, 9.188], [7.627, 4.889, 3.395], [2.309, 5.119, 8.46], [9.847, 3.761, 5.883], [9.157, 8.841, 7.852], [6.891, 5.85, 8.933], [0.852, 7.434, 7.82], [7.797, 3.62, 7.669], [2.336, 8.653, 6.147], [1.534, 2.952, 2.016], [0.057, 6.324, 1.971], [6.414, 3.768, 10.35]], "Si": [[2.1, 8.426, 7.729], [2.424, 4.597, 6.922], [10.15, 5.341, 6.155], [5.981, 5.317, 10.204], [5.088, 2.334, 3.734], [0.463, 2.537, 6.065], [6.034, 2.504, 0.78], [2.606, 8.027, 4.671], [3.041, 6.182, 9.396], [7.629, 5.251, 7.595], [1.128, 9.417, 2.503], [7.701, 5.93, 4.639], [6.924, 0.064, 4.663], [8.695, 9.33, 2.468], [8.695, 0.993, 0.329], [0.788, 1.764, 1.137], [5.569, 8.125, 4.261], [5.232, 4.733, 5.457], [9.835, 7.397, 8.329], [1.903, 1.924, 3.281], [6.146, 4.822, 2.642], [0.046, 7.024, 3.45], [4.372, 8.891, 9.638], [6.218, 7.689, 1.462], [2.305, 0.3, 9.399], [4.829, 1.087, 8.969], [0.649, 7.114, 0.628]], "Ti": [[8.965, 0.154, 7.521], [6.761, 2.503, 6.647]]}}, "structure_relaxed_by_dft": {"cubic_cell_side_angstrom": 10.501, "positions_angstrom": {"N": [[5.668, 3.137, 5.215], [9.177, 6.018, 7.457], [5.668, 3.186, 2.325], [6.203, 5.945, 1.31], [3.404, 7.75, 8.71], [10.176, 8.636, 3.163], [8.125, 10.244, 3.652], [3.901, 4.972, 6.348], [6.824, 5.541, 6.022], [1.204, 0.599, 2.368]], "O": [[7.266, 1.456, 0.823], [3.278, 9.848, 10.369], [1.2, 5.482, 6.183], [9.484, 6.177, 4.706], [1.742, 3.101, 6.89], [1.509, 6.908, 4.166], [0.993, 2.125, 4.594], [5.256, 9.999, 8.812], [2.388, 9.164, 3.547], [9.979, 7.218, 9.979], [1.975, 6.353, 0.133], [10.252, 1.237, 6.799], [7.532, 0.752, 6.177], [3.469, 2.098, 3.657], [3.278, 1.214, 8.533], [1.559, 9.801, 8.373], [9.763, 2.14, 0.772], [5.959, 9.337, 5.225], [1.194, 8.591, 1.1], [5.462, 8.14, 0.082], [7.041, 7.349, 4.173], [1.331, 1.234, 10.22], [4.892, 1.662, 0.003], [5.694, 1.923, 7.96], [9.184, 10.147, 1.081], [4.407, 5.488, 9.885], [5.775, 0.933, 3.948], [4.164, 7.547, 4.729], [5.34, 8.355, 2.633], [5.174, 5.318, 3.852], [7.756, 8.19, 1.665], [8.685, 0.769, 9.173], [7.642, 4.902, 3.395], [2.283, 5.09, 8.475], [9.844, 3.736, 5.914], [9.177, 8.842, 7.844], [6.85, 5.871, 8.924], [0.864, 7.409, 7.844], [7.671, 3.665, 7.61], [2.344, 8.608, 6.151], [1.525, 2.937, 2.005], [0.062, 6.307, 1.985], [6.417, 3.763, 10.342]], "Si": [[2.115, 8.404, 7.733], [2.428, 4.616, 6.926], [10.135, 5.32, 6.179], [5.971, 5.311, 10.206], [5.084, 2.353, 3.777], [0.485, 2.524, 6.067], [6.039, 2.501, 0.782], [2.623, 8.018, 4.669], [3.027, 6.162, 9.402], [7.573, 5.3, 7.57], [1.125, 9.418, 2.529], [7.702, 5.968, 4.61], [6.929, 0.035, 4.662], [8.695, 9.324, 2.454], [8.708, 0.988, 0.333], [0.786, 1.744, 1.146], [5.585, 8.133, 4.22], [5.226, 4.814, 5.451], [9.849, 7.395, 8.351], [1.904, 1.926, 3.275], [6.162, 4.825, 2.637], [0.061, 7.02, 3.455], [4.385, 8.87, 9.634], [6.234, 7.684, 1.452], [2.311, 0.276, 9.422], [4.817, 1.074, 8.982], [0.649, 7.112, 0.647]], "Ti": [[8.985, 0.151, 7.525], [6.717, 2.463, 6.632]]}}, "run_times": ["a learned potential's quench at 7 K/ps in LAMMPS, 4 melts to a run, 4 runs (397 to 405 atoms): 3,487 to 3,908 s each on 4 vCPUs (AMD EPYC).", "a learned potential's quench of 6 small cells in LAMMPS (82 atoms): 182 s on 4 vCPUs (Intel Xeon).", "r²SCAN relaxation, 6 runs (77 to 82 atoms): 18 to 75 s each on 16 vCPUs (AMD EPYC, Intel Xeon).", "r²SCAN single point, 6 runs (77 to 82 atoms): 5 to 18 s each on 16 vCPUs (AMD EPYC, Intel Xeon).", "HSE06 single point, 6 runs (77 to 82 atoms): 13 to 32 s each on 16 vCPUs (AMD EPYC, Intel Xeon)."]}